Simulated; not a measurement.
{"property": "how strain changes a point defect's energies", "host": "polar orthorhombic HfO2", "formula": "HfO2", "defect": "Ti on a site of Hf paired with an interstitial H", "symbol": "Ti_Hf–H_i", "method": "Plane-wave PAW DFT, in a supercell of 144 sites with one k-point away from Γ, Gaussian smearing of 0.01 eV and no symmetry, at 0 K and without vibrations, dispersion or spin–orbit coupling. Each charge starts from its own lowest site, structure and spin, which a search of many sites, rebonded shapes and random moves had found in r²SCAN and HSE06, without strain and with an older build. HSE06 relaxed the atoms to 0.005 eV/Å without strain, and to 0.01 at each strain of the series. DD-r²SCAN and r²SCAN each moved the atoms again, without strain. Each method has its own lattice and elastic constants, and its cutoff's middle is 510 eV in HSE06, 570 eV in DD-r²SCAN and 570 eV in r²SCAN. DD-r²SCAN is a dielectric-dependent global hybrid on r²SCAN, whose 21.2% of exact exchange is the inverse of r²SCAN's optical permittivity. Each relaxed cell was searched for lower electronic states, with an open shell's net spin held. A strained one starts from the unstrained structure and magnetic order, so another form may come lower under strain. Dipoles come from the stress less the perfect supercell's, averaged over the defect's own symmetry. Charged formation energies have Kumagai and Oba's correction, with r²SCAN's static permittivity and its slope in the strain. Their dipoles take the band edge's own slope, in place of the program's estimated offset.", "known_error": "Against measurements, and as a share of their mean size, HSE06 missed the volumes of 12 dopants in Si, Ge, GaAs and diamond by 20% on average, the pressure shifts of 16 levels in Si, Ge, GaAs and InP by 19%, and the traceless dipoles of 6 defects in Si and diamond by 26%, with every clear sign right. Most of those levels' shifts are largely the band's own. No other host was checked, and so no oxide or nitride.", "definitions": "Strain and stress are positive in tension. The conventional cell's a lies along x and its b in the plane of x and y, and tensors are listed as xx, yy, zz, yz, xz and xy. The elastic dipole is minus the formation energy's slope in the strain, with the atoms' chemical potentials fixed. The relaxation volume is that energy's slope in the pressure, where 1 Å³ is 6.24 meV/GPa. It's the crystal's change of volume at a fixed number of sites. An atom's listed neighbours are only its nearest, and may leave out bonds that are over about a tenth longer. A charged defect's values depend on where its electrons go, and have the Fermi level tied to the valence band's top unless they name the conduction band. Where a strain splits either edge, dipoles and slopes take its mean, while the series takes the highest valence state and the lowest conduction one. Under biaxial strain the crystal is a film on the named plane with a free face, and under uniaxial stress a bar along the named direction with free sides, both by linear elasticity. The values hold only for the printed form and its copies under the host's symmetry. Any form on an unlike site or along an unlike bond wasn't strained, though it can lie close in energy and have slopes of the other sign.", "notes": ["By the search it can also take the charge -6, -3 and +2, at which it wasn't strained.", "All the methods share a supercell and k-point that needn't have the host's symmetry. Where an unpaired electron has nearly equal orbitals to choose from, that can pick one or turn the dipole."], "host_crystal": {"space_group": "Pca2_1", "a_b_c_Å": {"HSE06": [5.245, 5.034, 5.061], "DD-r²SCAN": [5.226, 5.017, 5.043], "r²SCAN": [5.246, 5.03, 5.059]}, "volume_per_atom_Å3": {"HSE06": 11.14, "DD-r²SCAN": 11.02, "r²SCAN": 11.12}, "bulk_modulus_GPa": {"HSE06": 222, "DD-r²SCAN": 235, "r²SCAN": 223}, "elastic_constants_in_HSE06_GPa": {"C11": 384, "C12": 146, "C13": 108, "C22": 425, "C23": 134, "C33": 416, "C44": 100, "C55": 93, "C66": 137}, "band_gap_eV": {"HSE06": 6.09, "DD-r²SCAN": 6.9, "r²SCAN": 4.94}, "gap_under_pressure_meV_per_GPa": {"HSE06": 8.8, "DD-r²SCAN": 11.3, "r²SCAN": 11.1}, "dipole_to_add_per_unit_charge_for_the_conduction_band_in_HSE06_eV": [-0.1, 2.9, 3.4, 0.0, 0.0, 0.0]}, "states": [{"charge": 1, "net_spin_μB": 0, "structure_in_HSE06": {"point_group_within_0.1_Å": "1", "in_words": "One Ti has 5 O at 1.85 to 2.12 Å and 2 O at 2.27 to 2.31 Å, and lies 0.18 Å from a site of Hf, which in the perfect crystal has 7 neighbours at a mean 2.15 Å. One H lies between the sites, with 1 O at 0.97 Å.", "nearest_atoms_Å": ["Ti -0.15 -0.21 -1.12", "H 0.15 0.21 1.10", "O -0.60 0.80 0.91", "O 1.11 -1.05 0.26", "O 0.67 1.36 -1.63", "O -1.14 -1.48 -2.21", "O -1.84 0.79 -1.61", "O 1.39 -1.14 -2.22", "O -1.40 -1.47 0.29"]}, "Bader_charges_and_volumes_in_HSE06": "Ti +2.42 e and 7.1 Å³; H +0.60 e and 1.4 Å³; the perfect host's Hf +2.78 e and 9.7 Å³; the perfect host's O -1.39 e and 11.9 Å³", "elastic_dipole_eV": {"HSE06": [-2.6, -7.6, -3.4, 3.3, -1.1, 2.8], "DD-r²SCAN": [-3.3, -8.2, -3.8, 3.5, -1.0, 2.8], "r²SCAN": [-2.6, -7.1, -3.2, 3.2, -1.0, 2.7]}, "relaxation_volume_Å3": {"HSE06": -3.1, "DD-r²SCAN": -3.4, "r²SCAN": -3.0}, "relaxation_volume_with_the_Fermi_level_at_the_conduction_band_Å3": {"HSE06": -1.7, "DD-r²SCAN": -1.6, "r²SCAN": -1.2}, "slopes_of_the_formation_energy": {"meV_per_%_of_biaxial_strain": {"(0 0 1)": {"HSE06": 82, "DD-r²SCAN": 92, "r²SCAN": 78}}, "meV_per_%_of_strain_under_uniaxial_stress": {"[1 0 0]": {"HSE06": -2, "DD-r²SCAN": 2, "r²SCAN": -1}}}}, {"charge": 0, "net_spin_μB": 1, "structure_in_HSE06": {"point_group_within_0.04_Å": "1", "in_words": "One Ti has 6 O at 2.07 to 2.14 Å, 1 H at 2.30 Å and 1 O at 2.33 Å, and lies 0.18 Å from a site of Hf, which in the perfect crystal has 7 neighbours at a mean 2.15 Å. One H lies between the sites, with 1 O at 0.97 Å. The largest moments, in μB, are 0.88 on Ti.", "nearest_atoms_Å": ["H -0.06 -1.14 -0.18", "Ti 0.07 1.13 0.20", "O -0.83 -0.67 -0.54", "O -1.41 1.98 1.38", "O 1.05 2.38 -1.14", "O 0.50 0.03 1.92", "O 1.21 2.41 1.40", "O 1.71 0.00 -0.59", "O -1.60 2.00 -1.18"]}, "Bader_charges_and_volumes_in_HSE06": "Ti +2.10 e and 8.2 Å³; H +0.57 e and 1.6 Å³", "elastic_dipole_eV": {"HSE06": [-0.8, -1.1, 0.9, 1.8, 0.0, 1.8], "DD-r²SCAN": [-1.0, -1.1, 0.9, 2.0, -0.1, 1.8], "r²SCAN": [-1.0, -1.0, 0.9, 1.9, -0.2, 1.7]}, "relaxation_volume_Å3": {"HSE06": -0.2, "DD-r²SCAN": -0.2, "r²SCAN": -0.3}, "slopes_of_the_formation_energy": {"meV_per_%_of_biaxial_strain": {"(0 0 1)": {"HSE06": 25, "DD-r²SCAN": 27, "r²SCAN": 25}}, "meV_per_%_of_strain_under_uniaxial_stress": {"[1 0 0]": {"HSE06": 7, "DD-r²SCAN": 8, "r²SCAN": 9}}}}, {"charge": -2, "net_spin_μB": 1, "structure_in_HSE06": {"point_group_within_0.04_Å": "1", "in_words": "One H lies between the sites, with 2 Hf at 1.95 to 1.97 Å, 2 O at 2.12 to 2.14 Å, 2 O at 2.30 to 2.31 Å and 1 Hf at 2.54 Å. One Ti has 6 O at 2.07 to 2.21 Å and 1 O at 2.48 Å, and lies on a site of Hf, which in the perfect crystal has 7 neighbours at a mean 2.15 Å. One O has 1 Hf at 2.08 Å, 1 Ti at 2.09 Å, 1 H at 2.12 Å, 1 Hf at 2.24 Å and 1 Hf at 2.47 Å, and lies 0.60 Å from a site of O, which in the perfect crystal has 3 neighbours at a mean 2.10 Å. The largest moments, in μB, are 0.89 on Ti.", "nearest_atoms_Å": ["O -0.57 0.02 -0.94", "H 0.01 1.25 0.70", "Ti 0.57 -1.27 0.26", "Hf 0.18 1.41 2.64", "Hf -1.91 1.34 0.28", "Hf 0.17 1.34 -2.37", "O 1.06 -0.35 2.04", "O 2.24 -0.26 -0.55", "O -0.88 -2.25 1.45", "O -0.95 2.98 1.53", "O 1.57 -2.62 -1.07", "O 1.76 -2.68 1.46", "O 1.82 2.44 1.47", "O -1.61 0.43 2.12", "O -1.13 -2.46 -1.11", "Hf -2.32 -1.18 -2.20", "Hf 0.53 3.69 0.21"]}, "Bader_charges_and_volumes_in_HSE06": "H -0.53 e and 5.3 Å³; Ti +2.10 e and 8.4 Å³; O -1.38 e and 11.6 Å³", "elastic_dipole_eV": {"HSE06": [-1.9, 7.7, 7.9, -1.5, -2.1, -0.4], "DD-r²SCAN": [-1.9, 8.3, 8.5, -1.8, -2.5, -0.4], "r²SCAN": [-1.7, 7.8, 8.3, -1.8, -2.3, -0.3]}, "relaxation_volume_Å3": {"HSE06": 3.1, "DD-r²SCAN": 3.3, "r²SCAN": 3.3}, "relaxation_volume_with_the_Fermi_level_at_the_conduction_band_Å3": {"HSE06": 0.2, "DD-r²SCAN": -0.4, "r²SCAN": -0.3}, "slopes_of_the_formation_energy": {"meV_per_%_of_biaxial_strain": {"(0 0 1)": {"HSE06": -12, "DD-r²SCAN": -12, "r²SCAN": -11}}, "meV_per_%_of_strain_under_uniaxial_stress": {"[1 0 0]": {"HSE06": 54, "DD-r²SCAN": 60, "r²SCAN": 55}}}}], "levels": [{"transition": "(+1/0)", "above_the_valence_band_eV": {"HSE06": 3.37, "DD-r²SCAN": 3.69, "r²SCAN": 2.96}, "growth_of_its_distance_from_the_valence_band_meV_per_GPa": {"HSE06": 18, "DD-r²SCAN": 19, "r²SCAN": 17}, "growth_of_its_distance_from_the_conduction_band_meV_per_GPa": {"HSE06": -9, "DD-r²SCAN": -8, "r²SCAN": -6}}, {"transition": "(0/-2)", "above_the_valence_band_eV": {"HSE06": 4.33, "DD-r²SCAN": 4.75, "r²SCAN": 3.49}, "growth_of_its_distance_from_the_valence_band_meV_per_GPa": {"HSE06": 10, "DD-r²SCAN": 11, "r²SCAN": 11}, "growth_of_its_distance_from_the_conduction_band_meV_per_GPa": {"HSE06": -1, "DD-r²SCAN": 0, "r²SCAN": 0}}], "agreement_of_the_methods": "Each of the defect's volumes and slopes has 3 methods. Of the 11 that aren't close to zero, they agree on every sign, and their range is a median 11% of the largest size. They agree on the order of the charges' volumes.", "series_in_HSE06": {"hydrostatic_pressure": {"volume_change_%": [-1.5, 0.0, 1.5], "pressure_GPa": [3.48, 0.0, -3.15], "band_gap_eV": [6.121, 6.085, 6.062], "charge_+1": {"change_in_formation_energy_meV": [-72, 0, 53], "the_same_at_the_conduction_band_meV": [-37, 0, 30], "mean_distance_from_Ti_to_its_4_nearest_O_Å": [1.966, 1.967, 1.966], "mean_distance_from_H_to_its_1_nearest_O_Å": [0.972, 0.972, 0.972]}, "charge_0": {"change_in_formation_energy_meV": [-8, 0, -1], "mean_distance_from_Ti_to_its_6_nearest_O_Å": [2.097, 2.103, 2.107], "mean_distance_from_H_to_its_1_nearest_O_Å": [0.966, 0.966, 0.966]}, "charge_-2": {"change_in_formation_energy_meV": [63, 0, -66], "mean_distance_from_H_to_its_2_nearest_Hf_Å": [1.957, 1.962, 1.968], "mean_distance_from_Ti_to_its_6_nearest_O_Å": [2.118, 2.123, 2.127]}, "(+1/0)_above_the_valence_band_eV": [3.438, 3.32], "(0/-2)_above_the_valence_band_eV": [4.363, 4.327, 4.295]}, "biaxial_strain_on_(0 0 1)": {"strain_%": [-2.0, -1.0, 0.0, 1.0, 2.0], "stress_GPa": [-10.51, -5.04, 0.0, 4.52, 8.34], "volume_change_per_unit_strain": 1.42, "band_gap_eV": [6.093, 6.098, 6.085, 6.081, 6.102], "rise_of_the_valence_top_beyond_its_mean_slope_meV": [17, -2, 0, -3, -18], "charge_+1": {"change_in_formation_energy_meV": [-184, -94, 0, 67, 90], "the_same_at_the_conduction_band_meV": [-176, -82, 0, 63, 107], "mean_distance_from_Ti_to_its_4_nearest_O_Å": [1.96, 1.964, 1.967, 1.966, 1.96], "mean_distance_from_H_to_its_1_nearest_O_Å": [0.974, 0.973, 0.972, 0.971, 0.971]}, "charge_0": {"change_in_formation_energy_meV": [-74, -31, 0, 16, 6], "mean_distance_from_Ti_to_its_6_nearest_O_Å": [2.09, 2.097, 2.103, 2.106, 2.104], "mean_distance_from_H_to_its_1_nearest_O_Å": [0.965, 0.966, 0.966, 0.966, 0.966]}, "charge_-2": {"change_in_formation_energy_meV": [-70, 1, 0, -24, -65], "mean_distance_from_H_to_its_2_nearest_Hf_Å": [1.966, 1.964, 1.962, 1.961, 1.961], "mean_distance_from_Ti_to_its_6_nearest_O_Å": [2.119, 2.122, 2.123, 2.123, 2.122]}, "(0/-2)_above_the_valence_band_eV": [4.329, 4.343, 4.327, 4.307, 4.291]}, "uniaxial_stress_along_[1 0 0]": {"strain_%": [-1.0, 0.0, 1.0], "stress_GPa": [-3.36, 0.0, 3.11], "volume_change_per_unit_strain": 0.54, "band_gap_eV": [6.071, 6.085, 6.102], "charge_+1": {"change_in_formation_energy_meV": [-1, 0, -7], "the_same_at_the_conduction_band_meV": [-15, 0, 10], "mean_distance_from_Ti_to_its_4_nearest_O_Å": [1.969, 1.967, 1.964], "mean_distance_from_H_to_its_1_nearest_O_Å": [0.972, 0.972, 0.973]}, "charge_0": {"change_in_formation_energy_meV": [-9, 0, 5], "mean_distance_from_Ti_to_its_6_nearest_O_Å": [2.103, 2.103, 2.102], "mean_distance_from_H_to_its_1_nearest_O_Å": [0.965, 0.966, 0.966]}, "charge_-2": {"change_in_formation_energy_meV": [-61, 0, 46], "mean_distance_from_H_to_its_2_nearest_Hf_Å": [1.958, 1.962, 1.967], "mean_distance_from_Ti_to_its_6_nearest_O_Å": [2.125, 2.123, 2.12]}, "(0/-2)_above_the_valence_band_eV": [4.301, 4.327, 4.347]}}, "run_times": ["HSE06 relaxation and search for lower states of the perfect supercell, in the DFT code (144 atoms): 43 s on one H200.", "HSE06 relaxation and search for lower states, in the DFT code, 3 runs (145 atoms): 1,276 to 2,676 s each on 16 vCPUs (AMD EPYC, Intel Xeon).", "HSE06 relaxations and searches for lower states under strain of the perfect supercell, in the DFT code, 3 runs (144 atoms): 71 to 142 s each on one H200.", "HSE06 relaxations and searches for lower states under strain, in the DFT code, 3 runs (145 atoms): 11,678 to 24,934 s each on 16 vCPUs (AMD EPYC, Intel Xeon 6975P-C).", "DD-r²SCAN relaxation and search for lower states of the perfect supercell, in the DFT code (144 atoms): 57 s on one H100.", "DD-r²SCAN relaxation and search for lower states, in the DFT code, 3 runs (145 atoms): 56 to 84 s each on one H100.", "r²SCAN relaxation and search for lower states of the perfect supercell, in the DFT code (144 atoms): 171 s on 16 vCPUs (AMD EPYC).", "r²SCAN relaxation and search for lower states, in the DFT code, 3 runs (145 atoms): 568 to 849 s each on 16 vCPUs (Intel Xeon)."]}